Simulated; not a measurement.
{"formula": "Y3Pd2Si4", "space_group": "C2/m", "property": "orbital make-up of the electronic states", "method": {"name": "r²SCAN, with Löwdin's projections of the states", "program": "our DFT code", "known_error": "In our tests on 61 crystals, our DFT code and VASP agreed within 0.05 eV on a centre and 1 point on a share nine times in ten, but another choice of orbitals often changes a share by 10 to 60% of itself, and typically moves a centre by 0.1 eV, or by 0.3 for an early metal's d and 0.7 for a metal's p."}, "notes": ["Our DFT code projects the states on free atoms' orbitals, made orthogonal by Löwdin's method, and our own script averages over energy, so counts and shares are approximate.", "A shell's centre is the mean energy of the middle 80% of its filled states, over all its element's atoms, and its marks are the means around their 10% and 90% points. Its count includes its share of the bonds, so a formally empty shell has one too.", "Energies are from the Fermi level, and states are counted down to −12 eV, or −17 for Y 4d and Si 3p. A shell may have gaps between its marks, so its centre is a mean and needn't be a level. Weight in a distant band can pull a mark far out, and the centre too.", "Densities of states are of both spins, and are converged to about 5%, except beside narrow peaks and in dips. Those at the Fermi level are averaged over about 0.1 eV, so beside a steep edge they take in its tail.", "The rest of the states lies in shells that aren't named, such as most elements' outer s, or in no orbital, as between the atoms. Most metals' empty p shells aren't projected on, so their neighbours' counts and shares take in part of that weight.", "The d shell of Y is wide enough to take in part of the neighbours' states, so its weight in the filled states and at the Fermi level can be too high."], "structure": {"cell": {"a": 10.81, "b": 4.09, "c": 8.19, "beta": 102.14}, "sites": [["Y", "2a", 0, 0, 0], ["Y", "4i", 0.3359, 0, 0.3326], ["Pd", "4i", 0.3893, 0, 0.7221], ["Si", "4i", 0.0539, 0, 0.3896], ["Si", "4i", 0.2772, 0, 0.9401]], "relaxed_in": "r²SCAN", "starting_structure": "a guess, made by putting other elements into a known structure and scaling its cell"}, "values": {"filled_shells": {"Y 4d": {"electrons_per_atom": 2.0, "centre_eV": -2.46, "lower_mark_eV": -7.3, "upper_mark_eV": -0.3}, "Pd 4d": {"electrons_per_atom": 9.3, "centre_eV": -3.84, "lower_mark_eV": -5.2, "upper_mark_eV": -2.2}, "Si 3p": {"electrons_per_atom": 3.0, "centre_eV": -3.08, "lower_mark_eV": -6.4, "upper_mark_eV": -0.7}}, "states_at_the_fermi_level_per_eV_per_atom": 0.38, "mean_states_per_eV_per_atom_in_ranges_from_the_fermi_level": {"−1.5 to 0 eV": 0.54, "−0.3 to 0 eV": 0.48, "0 to 0.3 eV": 0.35, "0 to 1.5 eV": 0.36}, "shares_at_the_fermi_level_percent": {"Y 4d": 44, "Si 3p": 33, "Pd 4d": 11, "the rest": 12}, "states_at_the_fermi_level_per_eV_per_atom_of_its_element": {"Y 4d": 0.51, "Pd 4d": 0.19, "Si 3p": 0.29}}, "ground_state": {"method": "r²SCAN", "program": "our DFT code", "energy_above_hull_meV_per_atom": 20, "magnetic_order": "none"}, "notes_on_the_results": {"notes": ["Within 1.5 eV of the Fermi level the density of states, per eV and atom and averaged over about 0.1 eV, is highest (0.66) at the lower end of that range. Within 1.5 eV of the Fermi level it is lowest (0.21) at the upper end of that range."]}, "run_times": {"this_property": ["Our DFT code, r²SCAN single point with density of states (9 atoms, 405 k-points, 2,312-point k-mesh for the density of states): 33 s on 16 vCPUs (AMD EPYC)."]}}